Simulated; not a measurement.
{"formula": "RbZn4SbO7", "space_group": "P6_3mc", "property": "effective masses", "method": {"name": "r²SCAN without spin–orbit coupling or phonons, as the bare bands' conductivity masses, averaged over each edge's carriers at 300 K", "program": "The DFT code and BoltzTraP2 26.3.1"}, "notes": ["A carrier's mass is the harmonic mean over directions.", "The distance to the next band is the least at one k-point, among the states within 0.1 eV of the edge.", "Coordinates of k are in the reciprocal axes of the conventional cell.", "The remaining notes are on the crystal's structure and ground state.", "The gap of an oxide of Zn, Cd, In or tetravalent Sn in r²SCAN is often half the real one."], "caution": "Some of these results are doubtful; see the notes after them.", "values": {"electron_mass_mₑ": 0.22, "electron_density_of_states_mass_mₑ": 0.22, "effective_density_of_conduction_states_at_300_K_per_cm3": 2.5e+18, "conduction_bottom_at": "Γ", "distance_to_the_next_conduction_band_eV": 1.86, "hole_mass_mₑ": 3.4, "hole_masses_by_direction_mₑ": {"in the ab plane": 2.5, "along c": 13}, "hole_density_of_states_mass_mₑ": 9.5, "effective_density_of_valence_states_at_300_K_per_cm3": 7.3e+20, "valence_top_at": "near k = (0.1, 0, 0)", "distance_to_the_next_valence_band_eV": 0.0}, "structure": {"cell": {"a": 6.15, "c": 9.988}, "sites": [["Rb", "2b", "1/3", "2/3", 0], ["Zn", "2a", 0, 0, 0.0693], ["Zn", "6c", 0.1733, 0.8267, 0.3152], ["Sb", "2b", "1/3", "2/3", 0.627], ["O", "2a", 0, 0, 0.2642], ["O", "6c", 0.1784, 0.8216, 0.511], ["O", "6c", 0.4883, 0.5117, 0.7416]], "relaxed_in": "r²SCAN", "starting_structure": "a guess, made by putting other elements into another crystal's structure, and relaxing or resizing it with learned potentials"}, "ground_state": {"method": "r²SCAN", "program": "dft", "energy_above_hull_meV_per_atom": 0, "magnetic_order": "none"}, "notes_on_the_results": {"notes": ["The gap of these bands, 1.65 eV, is well under HSE06's with spin–orbit coupling, 2.84, so a light band's mass is probably too light."], "on_the_method": {"known_error": "We have no test on bands as narrow as its holes', whose masses depend strongly on the functional, and whose real carriers often hop as small polarons."}}, "run_times": {"this_property": ["r²SCAN single point with band energies, 5 runs (26 atoms, 48 k-points): from 11 s (bands at 24 k-points) to 2.1 min (bands at 320 k-points) on 16 vCPUs, summing to 4.7 min.", "r²SCAN single point with band energies, 2 runs (26 atoms, 48 k-points): 17 s (bands at 3 k-points) and 17 s (bands at 1 k-point) on 4 vCPUs (Intel Xeon).", "BoltzTraP2, band interpolation and Boltzmann transport (26 atoms, 11 bands, 163 irreducible k-points): 19 s on 4 vCPUs (Intel Xeon).", "Together these used 79 vCPU-minutes."]}}